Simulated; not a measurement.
{"property": "how strain changes a point defect's energies", "host": "silicon", "formula": "Si", "defect": "In on a site of Si paired with Pt on a site of Si", "symbol": "In_Si–Pt_Si", "method": "Plane-wave PAW DFT, in a supercell of 256 sites with one k-point away from Γ, Gaussian smearing of 0.01 eV and no symmetry, at 0 K and without vibrations, dispersion or spin–orbit coupling. Each charge starts from its own lowest site, structure and spin, which a search of many sites, rebonded shapes and random moves had found in r²SCAN and HSE06, without strain and with an older build. Other low shapes or spins were tried again here, and any that came lower was taken. HSE06 relaxed the atoms to 0.005 eV/Å without strain, and to 0.01 at each strain of the series. DD-r²SCAN and r²SCAN each moved the atoms again, without strain. Each method has its own lattice and elastic constants, and its cutoff's middle is 390 eV in HSE06, 570 eV in DD-r²SCAN and 570 eV in r²SCAN. DD-r²SCAN is a dielectric-dependent global hybrid on r²SCAN, whose 8.5% of exact exchange is the inverse of r²SCAN's optical permittivity. G₀W₀ gives only the slope of the host's gap, on r²SCAN's orbitals and lattice and among 6×6×6 k-points, and warned that its gap or screening isn't converged. Each relaxed cell was searched for lower electronic states, with an open shell's net spin held. A strained one starts from the unstrained structure and magnetic order, so another form may come lower under strain. Dipoles come from the stress less the perfect supercell's, averaged over the defect's own symmetry. Charged formation energies have Kumagai and Oba's correction, with r²SCAN's static permittivity and its slope in the strain. Their dipoles take the band edge's own slope, in place of the program's estimated offset.", "known_error": "Against measurements, and as a share of their mean size, HSE06 missed the volumes of 12 dopants in Si, Ge, GaAs and diamond by 20% on average, the pressure shifts of 16 levels in Si, Ge, GaAs and InP by 19%, and the traceless dipoles of 6 defects in Si and diamond by 26%, with every clear sign right. Most of those levels' shifts are largely the band's own. No other host was checked, and so no oxide or nitride.", "definitions": "Strain and stress are positive in tension. The conventional cell's a lies along x and its b in the plane of x and y, and tensors are listed as xx, yy, zz, yz, xz and xy. The elastic dipole is minus the formation energy's slope in the strain, with the atoms' chemical potentials fixed. The relaxation volume is that energy's slope in the pressure, where 1 Å³ is 6.24 meV/GPa. It's the crystal's change of volume at a fixed number of sites. An atom's listed neighbours are only its nearest, and may leave out bonds that are over about a tenth longer. A charged defect's values depend on where its electrons go, and have the Fermi level tied to the valence band's top unless they name the conduction band. Where a strain splits either edge, dipoles and slopes take its mean, while the series takes the highest valence state and the lowest conduction one. Under biaxial strain the crystal is a film on the named plane with a free face, and under uniaxial stress a bar along the named direction with free sides, both by linear elasticity. Slopes are for the printed orientation under each equivalent plane or direction. The series takes at each sign the one that lowers the energy most, as if the defect could turn. Each charge is oriented and turned by itself, so the difference of two charges' printed slopes needn't be a level's.", "notes": ["At the charge -1: Another spin lay close in the search, so the spin is uncertain."], "host_crystal": {"space_group": "Fd-3m", "a_b_c_Å": {"HSE06": [5.439, 5.439, 5.439], "DD-r²SCAN": [5.438, 5.438, 5.438], "r²SCAN": [5.444, 5.444, 5.444]}, "volume_per_atom_Å3": {"HSE06": 20.11, "DD-r²SCAN": 20.1, "r²SCAN": 20.17}, "bulk_modulus_GPa": {"HSE06": 98, "DD-r²SCAN": 99, "r²SCAN": 97}, "elastic_constants_in_HSE06_GPa": {"C11": 169, "C12": 63, "C44": 81}, "band_gap_eV": {"HSE06": 1.14, "DD-r²SCAN": 1.13, "r²SCAN": 0.77}, "gap_under_pressure_meV_per_GPa": {"HSE06": -17.8, "DD-r²SCAN": -17.0, "r²SCAN": -17.7, "G₀W₀": -15.4}, "dipole_to_add_per_unit_charge_for_the_conduction_band_in_HSE06_eV": [-1.7, -1.7, -1.7, 0.0, 0.0, 0.0]}, "states": [{"charge": 1, "net_spin_μB": 0, "structure_in_HSE06": {"point_group_within_0.04_Å": "3m", "in_words": "One In has 3 Si at 2.54 Å and 1 Pt at 2.63 Å, and lies on a site of Si, which in the perfect crystal has 4 neighbours at a mean 2.35 Å. One Pt has 3 Si at 2.34 Å and 1 In at 2.63 Å, and lies 0.16 Å from a site of Si, which in the perfect crystal has 4 neighbours at a mean 2.35 Å.", "nearest_atoms_Å": ["In -0.76 0.76 -0.76", "Pt 0.76 -0.76 0.76", "Si -0.70 -2.05 2.05", "Si 2.05 -2.05 -0.70", "Si 2.05 0.70 2.05", "Si -2.16 2.16 0.82", "Si -2.16 -0.82 -2.16", "Si 0.82 2.16 -2.16"]}, "Bader_charges_and_volumes_in_HSE06": "In +0.39 e and 23.3 Å³; Pt -1.52 e and 30.2 Å³", "elastic_dipole_eV": {"HSE06": [6.3, 6.3, 6.3, 0.8, -0.8, 0.8], "DD-r²SCAN": [6.3, 6.3, 6.3, 0.8, -0.8, 0.8], "r²SCAN": [6.2, 6.2, 6.2, 0.8, -0.8, 0.8]}, "relaxation_volume_Å3": {"HSE06": 10.3, "DD-r²SCAN": 10.1, "r²SCAN": 10.3}, "relaxation_volume_with_the_Fermi_level_at_the_conduction_band_Å3": {"HSE06": 7.5, "DD-r²SCAN": 7.4, "r²SCAN": 7.5}, "slopes_of_the_formation_energy": {"meV_per_%_of_biaxial_strain": {"(0 0 1), (0 1 0), (1 0 0)": {"HSE06": -79, "DD-r²SCAN": -79, "r²SCAN": -79}}, "meV_per_%_of_strain_under_uniaxial_stress": {"[1 1 0], [1 0 -1], [0 1 1]": {"HSE06": -45, "DD-r²SCAN": -45, "r²SCAN": -45}, "[1 -1 0], [1 0 1], [0 1 -1]": {"HSE06": -29, "DD-r²SCAN": -29, "r²SCAN": -29}}}}, {"charge": 0, "net_spin_μB": 1, "structure_in_HSE06": {"point_group_within_0.04_Å": "m", "in_words": "One Pt has 3 Si at 2.32 to 2.33 Å and 1 In at 2.64 Å, and lies 0.32 Å from a site of Si, which in the perfect crystal has 4 neighbours at a mean 2.35 Å. One In has 3 Si at 2.54 Å and 1 Pt at 2.64 Å, and lies on a site of Si, which in the perfect crystal has 4 neighbours at a mean 2.35 Å. The largest moments, in μB, are 0.20 on Pt, 0.13 on Si and 0.13 on Si.", "nearest_atoms_Å": ["Pt -0.73 0.73 -0.81", "In 0.73 -0.73 0.81", "Si -1.94 1.94 0.76", "Si -2.08 -0.83 -1.89", "Si 0.83 2.08 -1.89", "Si -0.76 -2.20 2.25", "Si 2.20 0.75 2.25", "Si 2.19 -2.19 -0.69"]}, "Bader_charges_and_volumes_in_HSE06": "Pt -1.61 e and 30.1 Å³; In +0.46 e and 22.9 Å³", "elastic_dipole_eV": {"HSE06": [7.4, 7.4, 4.0, 0.4, -0.4, 5.2], "DD-r²SCAN": [7.4, 7.4, 3.9, 0.4, -0.4, 5.1], "r²SCAN": [7.3, 7.3, 3.9, 0.4, -0.4, 5.0]}, "relaxation_volume_Å3": {"HSE06": 10.3, "DD-r²SCAN": 10.1, "r²SCAN": 10.3}, "slopes_of_the_formation_energy": {"meV_per_%_of_biaxial_strain": {"(0 0 1)": {"HSE06": -120, "DD-r²SCAN": -120, "r²SCAN": -118}, "(0 1 0), (1 0 0)": {"HSE06": -59, "DD-r²SCAN": -59, "r²SCAN": -59}}, "meV_per_%_of_strain_under_uniaxial_stress": {"[1 1 0]": {"HSE06": -111, "DD-r²SCAN": -111, "r²SCAN": -108}, "[1 -1 0]": {"HSE06": -1, "DD-r²SCAN": -2, "r²SCAN": -2}, "[1 0 -1], [0 1 1]": {"HSE06": -31, "DD-r²SCAN": -32, "r²SCAN": -32}, "[1 0 1], [0 1 -1]": {"HSE06": -24, "DD-r²SCAN": -23, "r²SCAN": -23}}}}, {"charge": -1, "net_spin_μB": 0, "structure_in_HSE06": {"point_group_within_0.04_Å": "m", "in_words": "One Pt has 3 Si at 2.30 to 2.31 Å and 1 In at 2.65 Å, and lies 0.47 Å from a site of Si, which in the perfect crystal has 4 neighbours at a mean 2.35 Å. One In has 3 Si at 2.54 to 2.55 Å and 1 Pt at 2.65 Å, and lies on a site of Si, which in the perfect crystal has 4 neighbours at a mean 2.35 Å.", "nearest_atoms_Å": ["Pt 0.86 0.71 0.71", "In -0.86 -0.71 -0.71", "Si 1.70 -0.92 2.10", "Si 1.70 2.10 -0.92", "Si -0.81 1.84 1.84", "Si -2.33 -2.23 0.70", "Si -2.33 0.70 -2.23", "Si 0.57 -2.21 -2.21"]}, "elastic_dipole_eV": {"HSE06": [1.2, 7.8, 7.8, -9.3, 0.0, 0.0], "DD-r²SCAN": [1.3, 7.9, 7.9, -9.3, 0.0, 0.0], "r²SCAN": [1.3, 7.9, 7.9, -9.1, 0.0, 0.0]}, "relaxation_volume_Å3": {"HSE06": 9.2, "DD-r²SCAN": 9.2, "r²SCAN": 9.4}, "relaxation_volume_with_the_Fermi_level_at_the_conduction_band_Å3": {"HSE06": 12.0, "DD-r²SCAN": 12.0, "r²SCAN": 12.2}, "slopes_of_the_formation_energy": {"meV_per_%_of_biaxial_strain": {"(0 0 1), (0 1 0)": {"HSE06": -32, "DD-r²SCAN": -34, "r²SCAN": -34}, "(1 0 0)": {"HSE06": -147, "DD-r²SCAN": -149, "r²SCAN": -147}}, "meV_per_%_of_strain_under_uniaxial_stress": {"[1 1 0], [1 0 1]": {"HSE06": -16, "DD-r²SCAN": -16, "r²SCAN": -16}, "[1 -1 0], [1 0 -1]": {"HSE06": -15, "DD-r²SCAN": -16, "r²SCAN": -16}, "[0 1 1]": {"HSE06": 30, "DD-r²SCAN": 29, "r²SCAN": 27}, "[0 1 -1]": {"HSE06": -168, "DD-r²SCAN": -169, "r²SCAN": -165}}}}], "levels": [{"transition": "(+1/0)", "above_the_valence_band_eV": {"HSE06": 0.42, "DD-r²SCAN": 0.41, "r²SCAN": 0.29}, "growth_of_its_distance_from_the_valence_band_meV_per_GPa": {"HSE06": 0, "DD-r²SCAN": 0, "r²SCAN": -1}, "growth_of_its_distance_from_the_conduction_band_meV_per_GPa": {"HSE06": -18, "DD-r²SCAN": -17, "r²SCAN": -17}}, {"transition": "(0/-1)", "above_the_valence_band_eV": {"HSE06": 0.7, "DD-r²SCAN": 0.72, "r²SCAN": 0.58}, "growth_of_its_distance_from_the_valence_band_meV_per_GPa": {"HSE06": -7, "DD-r²SCAN": -6, "r²SCAN": -5}, "growth_of_its_distance_from_the_conduction_band_meV_per_GPa": {"HSE06": -11, "DD-r²SCAN": -11, "r²SCAN": -12}}], "agreement_of_the_methods": "Each of the defect's volumes and slopes has 3 methods. Of the 22 that aren't close to zero, they agree on every sign, and their range is a median 2% of the largest size. They agree on the order of the charges' volumes.", "series_in_HSE06": {"hydrostatic_pressure": {"volume_change_%": [-1.5, 0.0, 1.5], "pressure_GPa": [1.52, 0.0, -1.42], "band_gap_eV": [1.109, 1.136, 1.162], "charge_+1": {"change_in_formation_energy_meV": [96, 0, -94], "the_same_at_the_conduction_band_meV": [69, 0, -68], "mean_distance_from_In_to_its_3_nearest_Si_Å": [2.524, 2.535, 2.547], "mean_distance_from_Pt_to_its_3_nearest_Si_Å": [2.334, 2.343, 2.352]}, "charge_0": {"change_in_formation_energy_meV": [95, 0, -94], "mean_distance_from_Pt_to_its_3_nearest_Si_Å": [2.319, 2.327, 2.336], "mean_distance_from_In_to_its_3_nearest_Si_Å": [2.527, 2.538, 2.549]}, "charge_-1": {"change_in_formation_energy_meV": [84, 0, -84], "mean_distance_from_Pt_to_its_3_nearest_Si_Å": [2.296, 2.303, 2.311], "mean_distance_from_In_to_its_3_nearest_Si_Å": [2.533, 2.544, 2.555]}, "(+1/0)_above_the_valence_band_eV": [0.42, 0.421, 0.421], "(0/-1)_above_the_valence_band_eV": [0.685, 0.697, 0.706]}, "biaxial_strain_on_(0 0 1)_unless_another_is_named": {"strain_%": [-2.0, -1.0, 0.0, 1.0, 2.0], "stress_GPa": [-3.92, -1.9, 0.0, 1.8, 3.49], "volume_change_per_unit_strain": 1.26, "band_gap_eV": [0.89, 1.015, 1.136, 0.965, 0.799], "rise_of_the_valence_top_beyond_its_mean_slope_meV": [97, 46, 0, 86, 169], "what_spin–orbit_coupling_would_add_to_that_rise_meV": [0, 0, 0, -14, -16], "charge_+1": {"change_in_formation_energy_meV": [226, 118, 0, 0, -16], "the_same_at_the_conduction_band_meV": [-20, -3, 0, -171, -353], "mean_distance_from_In_to_its_3_nearest_Si_Å": [2.516, 2.526, 2.535, 2.546, 2.556], "mean_distance_from_Pt_to_its_3_nearest_Si_Å": [2.329, 2.336, 2.343, 2.351, 2.358]}, "charge_0": {"plane": ["(0 1 0)", "(0 1 0)", null, "(0 0 1)", "(0 0 1)"], "change_in_formation_energy_meV": [46, 38, 0, -124, -254], "mean_distance_from_Pt_to_its_3_nearest_Si_Å": [2.313, 2.32, 2.327, 2.334, 2.341], "mean_distance_from_In_to_its_3_nearest_Si_Å": [2.519, 2.529, 2.538, 2.547, 2.557]}, "charge_-1": {"plane": ["(0 0 1)", "(0 0 1)", null, "(1 0 0)", "(1 0 0)"], "change_in_formation_energy_meV": [-154, -48, 0, -235, -472], "mean_distance_from_Pt_to_its_3_nearest_Si_Å": [2.292, 2.298, 2.303, 2.31, 2.316], "mean_distance_from_In_to_its_3_nearest_Si_Å": [2.524, 2.534, 2.544, 2.553, 2.561]}, "(+1/0)_above_the_valence_band_eV": [0.24, 0.341, 0.421, 0.298, 0.183], "(0/-1)_above_the_valence_band_eV": [0.497, 0.61, 0.697, 0.585, 0.479]}, "uniaxial_stress_along_[1 1 0]_unless_another_is_named": {"strain_%": [-1.0, 0.0, 1.0], "stress_GPa": [-1.76, 0.0, 1.7], "volume_change_per_unit_strain": 0.59, "band_gap_eV": [1.027, 1.136, 1.048], "rise_of_the_valence_top_beyond_its_mean_slope_meV": [74, 0, 40], "what_spin–orbit_coupling_would_add_to_that_rise_meV": [-13, 0, -5], "charge_+1": {"direction": ["[1 -1 0]", null, "[1 1 0]"], "change_in_formation_energy_meV": [99, 0, -9], "the_same_at_the_conduction_band_meV": [-10, 0, -97], "mean_distance_from_In_to_its_3_nearest_Si_Å": [2.533, 2.535, 2.542], "mean_distance_from_Pt_to_its_3_nearest_Si_Å": [2.342, 2.343, 2.349]}, "charge_0": {"direction": ["[1 -1 0]", null, "[1 1 0]"], "change_in_formation_energy_meV": [-3, 0, -112], "mean_distance_from_Pt_to_its_3_nearest_Si_Å": [2.326, 2.327, 2.332], "mean_distance_from_In_to_its_3_nearest_Si_Å": [2.536, 2.538, 2.544]}, "charge_-1": {"direction": ["[0 1 1]", null, "[0 1 -1]"], "change_in_formation_energy_meV": [-109, 0, -205], "mean_distance_from_Pt_to_its_3_nearest_Si_Å": [2.302, 2.303, 2.308], "mean_distance_from_In_to_its_3_nearest_Si_Å": [2.541, 2.544, 2.549]}, "(+1/0)_above_the_valence_band_eV": [0.318, 0.421, 0.318], "(0/-1)_above_the_valence_band_eV": [0.591, 0.697, 0.603]}}, "run_times": ["HSE06 relaxation and search for lower states of the perfect supercell, in the DFT code (256 atoms): 30 s on one H200.", "HSE06 relaxation and search for lower states, in the DFT code, 3 runs (256 atoms): 45 to 79 s each on one H100.", "HSE06 relaxations and searches for lower states under strain of the perfect supercell, in the DFT code, 3 runs (256 atoms): 59 to 105 s each on one H100.", "HSE06 relaxations and searches for lower states under strain of the perfect supercell, in the DFT code, 5 runs (256 atoms): 60 to 110 s each on one H200.", "HSE06 relaxations and searches for lower states under strain, in the DFT code, 3 runs (256 atoms): 292 to 328 s each on one H100.", "r²SCAN relaxation and search for lower states of the perfect supercell, in the DFT code (256 atoms): 229 s on 16 vCPUs (AMD EPYC).", "r²SCAN relaxation, in the DFT code (256 atoms): 530 s on 8 vCPUs (AMD EPYC 9755).", "r²SCAN relaxation, in the DFT code (256 atoms): 313 s on 16 vCPUs (AMD EPYC 9755).", "HSE06 relaxation, in the DFT code, 2 runs (256 atoms): 21 to 25 s each on one H100.", "DD-r²SCAN relaxation and search for lower states of the perfect supercell, in the DFT code (256 atoms): 62 s on one H200.", "DD-r²SCAN relaxation and search for lower states, in the DFT code, 3 runs (256 atoms): 73 to 95 s each on one H100.", "r²SCAN relaxation and search for lower states, in the DFT code, 3 runs (256 atoms): 554 to 1,058 s each on 16 vCPUs (AMD EPYC 9755)."]}